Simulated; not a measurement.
{"formula": "CaP2N4", "space_group": "Cc", "property": "effective masses", "method": {"name": "r²SCAN without spin–orbit coupling or phonons, as the bare bands' conductivity masses, averaged over each edge's carriers at 300 K", "program": "The DFT code and BoltzTraP2 26.3.1", "known_error": "In our tests against HSE06 with spin–orbit coupling, r²SCAN's mean masses were 8% off for the electrons of 12 semiconductors and 13% off for the holes of nine, which were mostly too light."}, "notes": ["A carrier's mass is the harmonic mean over directions.", "The distance to the next band is the least at one k-point, among the states within 0.1 eV of the edge.", "Coordinates of k are in the reciprocal axes of the conventional cell.", "The remaining notes are on the crystal's structure and ground state.", "The gap in r²SCAN is typically 20 to 30% too narrow, by our tests."], "caution": "The crystal's structure or ground state is in some doubt; see the notes after the results.", "structure": {"cell": {"a": 6.896, "b": 11.502, "c": 5.325, "beta": 129.46}, "sites": [["Ca", "4a", 0, 0.1299, 0], ["P", "4a", 0.0099, 0.4793, 0.1313], ["P", "4a", 0.3095, 0.1853, 0.7864], ["N", "4a", 0.0294, 0.2367, 0.591], ["N", "4a", 0.1848, 0.492, 0.0233], ["N", "4a", 0.2685, 0.0626, 0.9044], ["N", "4a", 0.3978, 0.1561, 0.5649]], "relaxed_in": "r²SCAN", "starting_structure": "a guess, made by putting other elements into another crystal's structure, and relaxing or resizing it with learned potentials"}, "values": {"electron_mass_mₑ": 1.1, "electron_masses_by_direction_mₑ": {"at 12° from the normal to the bc plane": 0.63, "along b": 1.2, "at 12° from c": 2.7}, "electron_density_of_states_mass_mₑ": 1.2, "effective_density_of_conduction_states_at_300_K_per_cm3": 3.5e+19, "conduction_bottom_at": "Γ", "distance_to_the_next_conduction_band_eV": 0.11, "hole_mass_mₑ": 1.3, "hole_masses_by_direction_mₑ": {"at 11° from the normal to the bc plane": 0.53, "along b": 4.2, "at 11° from c": 7.6}, "hole_density_of_states_mass_mₑ": 2.3, "effective_density_of_valence_states_at_300_K_per_cm3": 9e+19, "valence_top_at": "zone-boundary point k = (0, 1, 0)", "distance_to_the_next_valence_band_eV": 0.59}, "ground_state": {"method": "r²SCAN", "program": "dft", "energy_above_hull_meV_per_atom": 77, "magnetic_order": "none"}, "notes_on_the_results": {"notes": ["The remaining notes are on the crystal's structure and ground state.", "The crystal lies 77 meV per atom above another structure of this formula, one from our own calculations in space group Ama2."]}, "run_times": {"this_property": ["r²SCAN single point with band energies, 5 runs (14 atoms, 60 k-points): from 10 s (bands at 93 k-points) to 22 s (bands at 320 k-points) on 16 vCPUs (AMD EPYC), summing to 84 s.", "BoltzTraP2, band interpolation and Boltzmann transport (14 atoms, 3 bands, 612 irreducible k-points): 7 s on 4 vCPUs (AMD EPYC).", "Together these used 23 vCPU-minutes."]}}